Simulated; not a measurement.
{"series": "On MgCl₂(10-14), one Mg atom takes one NH₃ after another", "what_changes": "their number", "about": "These values are gathered from the members' own records, and the series may have further members that aren't given here. A pair of members is compared in the methods that have both. The methods disagree on it if two put it in opposite orders, each by more than any stated margin, and it's otherwise too close to tell if one is within that margin. Signs are counted likewise. A percentage is null where the mean size is within the margin. Agreement between methods doesn't show that they're right.", "quantities": [{"quantity": "the energy to take up the last ligand, in eV", "methods_and_checks": ["A model of a step in thermal atomic layer etching. Materials and reagents are varied systematically, so this pair needn't be a known or workable etch. Each value is the energy of its equation's right side less the left, so a large positive one is a very unfavourable step. What isn't in square brackets is a gas. Each gas is the one written molecule, though some would condense or form dimers, as those of Al and Ga do strongly. Plane-wave PAW DFT, with no zero-point terms. Learned potentials proposed the structures, r²SCAN+rVV10 converged them, and any other method is a single point on those. RPBE has no dispersion term, so can put a state that dispersion binds, as it does a large adsorbed molecule, far too high. This sort of step hasn't been checked against measurements on surfaces. With two or more ligands on the atom, one search alone can miss a far lower form. "], "members": [{"member": "1", "note": "[surface] + NH₃ → [Mg with 1 NH₃].", "r²SCAN+rVV10": -1.15, "HSE06-D3(BJ)": -1.12, "rev-vdW-DF2": -1.05, "RPBE": -0.73, "ωB97M-V": -1.15}, {"member": "2", "note": "[Mg with 1 NH₃] + NH₃ → [Mg with 2 NH₃]. With 2 NH₃, 1 of the surface's own Cl has gone to a new site, and that state's energy includes this, on which the methods can differ much.", "r²SCAN+rVV10": -0.74, "HSE06-D3(BJ)": -0.73, "rev-vdW-DF2": -0.66, "RPBE": -0.26, "ωB97M-V": -0.71}], "agreement": {"margin": 0.03, "all methods but RPBE": {"on_each_member's_sign": {"agree": 2, "disagree": 0}, "on_each_pair's_order": {"agree": 1, "disagree": 0}}, "all methods": {"on_each_member's_sign": {"agree": 2, "disagree": 0}, "on_each_pair's_order": {"agree": 1, "disagree": 0}}, "HSE06-D3(BJ) against r²SCAN+rVV10": {"on_each_member's_sign": {"agree": 2, "disagree": 0}, "on_each_pair's_order": {"agree": 1, "disagree": 0}, "mean_difference": 0.02, "mean_absolute_difference_as_percent_of_the_mean_size": 2.1, "mean_absolute_difference_in_changes_between_members_as_percent_of_their_mean_size": 4.9}, "rev-vdW-DF2 against r²SCAN+rVV10": {"on_each_member's_sign": {"agree": 2, "disagree": 0}, "on_each_pair's_order": {"agree": 1, "disagree": 0}, "mean_difference": 0.09, "mean_absolute_difference_as_percent_of_the_mean_size": 9.5, "mean_absolute_difference_in_changes_between_members_as_percent_of_their_mean_size": 4.9}, "ωB97M-V against r²SCAN+rVV10": {"on_each_member's_sign": {"agree": 2, "disagree": 0}, "on_each_pair's_order": {"agree": 1, "disagree": 0}, "mean_difference": 0.015, "mean_absolute_difference_as_percent_of_the_mean_size": 1.6, "mean_absolute_difference_in_changes_between_members_as_percent_of_their_mean_size": 7.3}, "RPBE against r²SCAN+rVV10": {"on_each_member's_sign": {"agree": 2, "disagree": 0}, "on_each_pair's_order": {"agree": 1, "disagree": 0}, "mean_difference": 0.45, "mean_absolute_difference_as_percent_of_the_mean_size": 47.6, "mean_absolute_difference_in_changes_between_members_as_percent_of_their_mean_size": 14.6}}}, {"quantity": "the energy for the atom to leave with its ligands, in eV", "methods_and_checks": ["A model of a step in thermal atomic layer etching. Materials and reagents are varied systematically, so this pair needn't be a known or workable etch. Each value is the energy of its equation's right side less the left, so a large positive one is a very unfavourable step. What isn't in square brackets is a gas. Each gas is the one written molecule, though some would condense or form dimers, as those of Al and Ga do strongly. Plane-wave PAW DFT, with no zero-point terms. Learned potentials proposed the structures, r²SCAN+rVV10 converged them, and any other method is a single point on those. RPBE has no dispersion term, so can put a state that dispersion binds, as it does a large adsorbed molecule, far too high. This sort of step hasn't been checked against measurements on surfaces. With two or more ligands on the atom, one search alone can miss a far lower form. "], "members": [{"member": "1", "note": "[Mg with 1 NH₃] → [vacancy] + MgCl₂(NH₃).", "r²SCAN+rVV10": 3.22, "HSE06-D3(BJ)": 3.31, "rev-vdW-DF2": 2.91, "RPBE": 1.66, "ωB97M-V": 3.27}, {"member": "2", "note": "[Mg with 2 NH₃] → [vacancy] + MgCl₂(NH₃)₂. With 2 NH₃, 1 of the surface's own Cl has gone to a new site, and that state's energy includes this, on which the methods can differ much.", "r²SCAN+rVV10": 2.83, "HSE06-D3(BJ)": 2.94, "rev-vdW-DF2": 2.56, "RPBE": 1.09, "ωB97M-V": 2.89}], "agreement": {"margin": 0.03, "all methods but RPBE": {"on_each_member's_sign": {"agree": 2, "disagree": 0}, "on_each_pair's_order": {"agree": 1, "disagree": 0}}, "all methods": {"on_each_member's_sign": {"agree": 2, "disagree": 0}, "on_each_pair's_order": {"agree": 1, "disagree": 0}}, "HSE06-D3(BJ) against r²SCAN+rVV10": {"on_each_member's_sign": {"agree": 2, "disagree": 0}, "on_each_pair's_order": {"agree": 1, "disagree": 0}, "mean_difference": 0.1, "mean_absolute_difference_as_percent_of_the_mean_size": 3.3, "mean_absolute_difference_in_changes_between_members_as_percent_of_their_mean_size": 5.1}, "rev-vdW-DF2 against r²SCAN+rVV10": {"on_each_member's_sign": {"agree": 2, "disagree": 0}, "on_each_pair's_order": {"agree": 1, "disagree": 0}, "mean_difference": -0.29, "mean_absolute_difference_as_percent_of_the_mean_size": 9.6, "mean_absolute_difference_in_changes_between_members_as_percent_of_their_mean_size": 10.3}, "ωB97M-V against r²SCAN+rVV10": {"on_each_member's_sign": {"agree": 2, "disagree": 0}, "on_each_pair's_order": {"agree": 1, "disagree": 0}, "mean_difference": 0.055, "mean_absolute_difference_as_percent_of_the_mean_size": 1.8, "mean_absolute_difference_in_changes_between_members_as_percent_of_their_mean_size": 2.6}, "RPBE against r²SCAN+rVV10": {"on_each_member's_sign": {"agree": 2, "disagree": 0}, "on_each_pair's_order": {"agree": 1, "disagree": 0}, "mean_difference": -1.65, "mean_absolute_difference_as_percent_of_the_mean_size": 54.5, "mean_absolute_difference_in_changes_between_members_as_percent_of_their_mean_size": 46.2}}}, {"quantity": "the energy of the whole removal from this site, in eV", "methods_and_checks": ["A model of a step in thermal atomic layer etching. Materials and reagents are varied systematically, so this pair needn't be a known or workable etch. Each value is the energy of its equation's right side less the left, so a large positive one is a very unfavourable step. What isn't in square brackets is a gas. Each gas is the one written molecule, though some would condense or form dimers, as those of Al and Ga do strongly. Plane-wave PAW DFT, with no zero-point terms. Learned potentials proposed the structures, r²SCAN+rVV10 converged them, and any other method is a single point on those. RPBE has no dispersion term, so can put a state that dispersion binds, as it does a large adsorbed molecule, far too high. This sort of step hasn't been checked against measurements on surfaces. With two or more ligands on the atom, one search alone can miss a far lower form. "], "members": [{"member": "1", "note": "[surface] + NH₃ → [vacancy] + MgCl₂(NH₃).", "r²SCAN+rVV10": 2.06, "HSE06-D3(BJ)": 2.19, "rev-vdW-DF2": 1.87, "RPBE": 0.94, "ωB97M-V": 2.12}, {"member": "2", "note": "[surface] + 2 NH₃ → [vacancy] + MgCl₂(NH₃)₂.", "r²SCAN+rVV10": 0.94, "HSE06-D3(BJ)": 1.09, "rev-vdW-DF2": 0.85, "RPBE": 0.1, "ωB97M-V": 1.03}], "agreement": {"margin": 0.03, "all methods but RPBE": {"on_each_member's_sign": {"agree": 2, "disagree": 0}, "on_each_pair's_order": {"agree": 1, "disagree": 0}}, "all methods": {"on_each_member's_sign": {"agree": 2, "disagree": 0}, "on_each_pair's_order": {"agree": 1, "disagree": 0}}, "HSE06-D3(BJ) against r²SCAN+rVV10": {"on_each_member's_sign": {"agree": 2, "disagree": 0}, "on_each_pair's_order": {"agree": 1, "disagree": 0}, "mean_difference": 0.14, "mean_absolute_difference_as_percent_of_the_mean_size": 9.3, "mean_absolute_difference_in_changes_between_members_as_percent_of_their_mean_size": 1.8}, "rev-vdW-DF2 against r²SCAN+rVV10": {"on_each_member's_sign": {"agree": 2, "disagree": 0}, "on_each_pair's_order": {"agree": 1, "disagree": 0}, "mean_difference": -0.14, "mean_absolute_difference_as_percent_of_the_mean_size": 9.3, "mean_absolute_difference_in_changes_between_members_as_percent_of_their_mean_size": 8.9}, "ωB97M-V against r²SCAN+rVV10": {"on_each_member's_sign": {"agree": 2, "disagree": 0}, "on_each_pair's_order": {"agree": 1, "disagree": 0}, "mean_difference": 0.075, "mean_absolute_difference_as_percent_of_the_mean_size": 5.0, "mean_absolute_difference_in_changes_between_members_as_percent_of_their_mean_size": 2.7}, "RPBE against r²SCAN+rVV10": {"on_each_member's_sign": {"agree": 2, "disagree": 0}, "on_each_pair's_order": {"agree": 1, "disagree": 0}, "mean_difference": -0.98, "mean_absolute_difference_as_percent_of_the_mean_size": 65.3, "mean_absolute_difference_in_changes_between_members_as_percent_of_their_mean_size": 25.0}}}, {"quantity": "the energy of the whole removal from the bulk crystal, in eV", "methods_and_checks": ["A model of a step in thermal atomic layer etching. Materials and reagents are varied systematically, so this pair needn't be a known or workable etch. Each value is the energy of its equation's right side less the left, so a large positive one is a very unfavourable step. What isn't in square brackets is a gas. Each gas is the one written molecule, though some would condense or form dimers, as those of Al and Ga do strongly. Plane-wave PAW DFT, with no zero-point terms. Learned potentials proposed the structures, r²SCAN+rVV10 converged them, and any other method is a single point on those. RPBE has no dispersion term, so can put a state that dispersion binds, as it does a large adsorbed molecule, far too high. This sort of step hasn't been checked against measurements on surfaces. With two or more ligands on the atom, one search alone can miss a far lower form. "], "members": [{"member": "1", "note": "[Mg's share of the crystal] + NH₃ → MgCl₂(NH₃).", "r²SCAN+rVV10": 1.39, "HSE06-D3(BJ)": 1.49, "rev-vdW-DF2": 1.21, "RPBE": 0.48, "ωB97M-V": 1.43}, {"member": "2", "note": "[Mg's share of the crystal] + 2 NH₃ → MgCl₂(NH₃)₂.", "r²SCAN+rVV10": 0.26, "HSE06-D3(BJ)": 0.4, "rev-vdW-DF2": 0.2, "RPBE": -0.35, "ωB97M-V": 0.34}], "agreement": {"margin": 0.03, "all methods but RPBE": {"on_each_member's_sign": {"agree": 2, "disagree": 0}, "on_each_pair's_order": {"agree": 1, "disagree": 0}}, "all methods": {"on_each_member's_sign": {"agree": 1, "disagree": 1}, "on_each_pair's_order": {"agree": 1, "disagree": 0}}, "HSE06-D3(BJ) against r²SCAN+rVV10": {"on_each_member's_sign": {"agree": 2, "disagree": 0}, "on_each_pair's_order": {"agree": 1, "disagree": 0}, "mean_difference": 0.12, "mean_absolute_difference_as_percent_of_the_mean_size": 14.5, "mean_absolute_difference_in_changes_between_members_as_percent_of_their_mean_size": 3.5}, "rev-vdW-DF2 against r²SCAN+rVV10": {"on_each_member's_sign": {"agree": 2, "disagree": 0}, "on_each_pair's_order": {"agree": 1, "disagree": 0}, "mean_difference": -0.12, "mean_absolute_difference_as_percent_of_the_mean_size": 14.5, "mean_absolute_difference_in_changes_between_members_as_percent_of_their_mean_size": 10.6}, "ωB97M-V against r²SCAN+rVV10": {"on_each_member's_sign": {"agree": 2, "disagree": 0}, "on_each_pair's_order": {"agree": 1, "disagree": 0}, "mean_difference": 0.06, "mean_absolute_difference_as_percent_of_the_mean_size": 7.3, "mean_absolute_difference_in_changes_between_members_as_percent_of_their_mean_size": 3.5}, "RPBE against r²SCAN+rVV10": {"on_each_member's_sign": {"agree": 1, "disagree": 1}, "on_each_pair's_order": {"agree": 1, "disagree": 0}, "mean_difference": -0.76, "mean_absolute_difference_as_percent_of_the_mean_size": 92.1, "mean_absolute_difference_in_changes_between_members_as_percent_of_their_mean_size": 26.5}}}]}